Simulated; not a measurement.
{"formula": "ZrPdCuSi2", "space_group": "I-4m2", "property": "orbital make-up of the electronic states", "method": {"name": "r²SCAN, with Löwdin's projections of the states", "program": "our DFT code", "known_error": "In our tests on 61 crystals, our DFT code and VASP agreed within 0.05 eV on a centre and 1 point on a share nine times in ten, but another choice of orbitals often changes a share by 10 to 60% of itself, and typically moves a centre by 0.1 eV, or by 0.3 for an early metal's d and 0.7 for a metal's p."}, "notes": ["Our DFT code projects the states on free atoms' orbitals, made orthogonal by Löwdin's method, and our own script averages over energy, so counts and shares are approximate.", "A shell's centre is the mean energy of the middle 80% of its filled states, over all its element's atoms, and its marks are the means around their 10% and 90% points. Its count includes its share of the bonds, so a formally empty shell has one too.", "Energies are from the Fermi level, and states are counted down to −12 eV, or −17 for Zr 4d and Si 3p. A shell may have gaps between its marks, so its centre is a mean and needn't be a level. Weight in a distant band can pull a mark far out, and the centre too.", "Densities of states are of both spins, and are converged to about 5%, except beside narrow peaks and in dips. Those at the Fermi level are averaged over about 0.1 eV, so beside a steep edge they take in its tail.", "The rest of the states lies in shells that aren't named, such as most elements' outer s, or in no orbital, as between the atoms. Most metals' empty p shells aren't projected on, so their neighbours' counts and shares take in part of that weight."], "structure": {"cell": {"a": 3.811, "c": 10.333}, "sites": [["Zr", "2a", 0, 0, 0], ["Pd", "2c", 0, 0.5, 0.25], ["Cu", "2d", 0, 0.5, 0.75], ["Si", "4e", 0, 0, 0.3894]], "relaxed_in": "r²SCAN", "starting_structure": "a guess, made by putting other elements into another crystal's structure, and relaxing or resizing it with learned potentials"}, "values": {"filled_shells": {"Zr 4d": {"electrons_per_atom": 3.2, "centre_eV": -2.54, "lower_mark_eV": -7.1, "upper_mark_eV": -0.5}, "Pd 4d": {"electrons_per_atom": 9.3, "centre_eV": -4.53, "lower_mark_eV": -6.4, "upper_mark_eV": -2.2}, "Cu 3d": {"electrons_per_atom": 9.7, "centre_eV": -3.79, "lower_mark_eV": -5.2, "upper_mark_eV": -2.4}, "Si 3p": {"electrons_per_atom": 3.1, "centre_eV": -4.25, "lower_mark_eV": -7.5, "upper_mark_eV": -1.2}}, "states_at_the_fermi_level_per_eV_per_atom": 0.26, "mean_states_per_eV_per_atom_in_ranges_from_the_fermi_level": {"−1.5 to 0 eV": 0.44, "−0.3 to 0 eV": 0.24, "0 to 0.3 eV": 0.29, "0 to 1.5 eV": 0.29}, "shares_at_the_fermi_level_percent": {"Zr 4d": 52, "Si 3p": 21, "Pd 4d": 11, "Cu 3d": 5, "the rest": 10}, "states_at_the_fermi_level_per_eV_per_atom_of_its_element": {"Zr 4d": 0.69, "Pd 4d": 0.14, "Cu 3d": 0.07, "Si 3p": 0.14}}, "ground_state": {"method": "r²SCAN", "program": "our DFT code", "energy_above_hull_meV_per_atom": 0, "magnetic_order": "none"}, "notes_on_the_results": {"notes": ["Within 1.5 eV of the Fermi level the density of states, per eV and atom and averaged over about 0.1 eV, is highest (0.73) at −1.20 eV. Within 1.5 eV of the Fermi level it is lowest (0.13) at +0.80 eV."]}, "run_times": {"this_property": ["Our DFT code, r²SCAN single point with density of states (5 atoms, 10×10×10 k-mesh, 18×18×18 k-mesh for the density of states): 47 s on 4 vCPUs (AMD EPYC)."]}}